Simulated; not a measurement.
{"series": "Adsorption of compounds of Ti on fluorinated monoclinic HfO₂(-111), with 18.3 F per nm²", "what_changes": "the ligands", "about": "These values are gathered from the members' own records, and the series may have further members that aren't given here. A pair of members is compared in the methods that have both. The methods disagree on it if two put it in opposite orders, each by more than any stated margin, and it's otherwise too close to tell if one is within that margin. Signs are counted likewise. A percentage is null where the mean size is within the margin. Agreement between methods doesn't show that they're right.", "quantities": [{"quantity": "adsorption energy, in eV", "methods_and_checks": ["Plane-wave PAW DFT, with one adsorbate in a periodic slab's cell. A learned potential proposed the poses, r²SCAN+rVV10 relaxed the best, and the other functionals took its lowest structure, which they relaxed again on metals and left as it was elsewhere, so another form may be lower in them. Each value is for the lowest structure found in which the adsorbate stays whole, counted from the clean slab and the free adsorbate, and is negative for binding. A member that reacted in every start, or in effect in its lowest structure, is missing. Reactions weren't searched for and no barrier was calculated, so a member with no remark on a lower product may be only metastable too. Members can also differ in their cell, as each one's coverage shows, and unlike surfaces in their slab's thickness and in how fully they're ended."], "members": [{"member": "TiF4", "note": "0.8 per nm²; F bonded to the surface's Hf at 2.17 Å, with 1 Hf–F bond of the slab opened; counted from a metastable form of the clean slab; its class is unchecked against measurements", "r²SCAN+rVV10": -1.03, "rev-vdW-DF2": -0.64, "RPBE-D3": -0.39, "HSE06-D3": -1.01, "ωB97M-V": -0.99}, {"member": "TiCl4", "note": "0.8 per nm²; Cl bonded to the surface's Hf at 2.46 Å, with 1 Ti–Cl bond much stretched, with 3 Hf–F bonds of the slab opened; counted from a metastable form of the clean slab; its class is unchecked against measurements; its own record has a doubt", "r²SCAN+rVV10": -1.04, "rev-vdW-DF2": -0.67, "RPBE-D3": -0.37, "HSE06-D3": -1.23, "ωB97M-V": -1.1}, {"member": "TiI4", "note": "0.8 per nm²; I bonded to the surface's Hf at 2.84 Å, with 1 I–Ti bond much stretched, with 3 Hf–F bonds of the slab opened; counted from a metastable form of the clean slab; its class is unchecked against measurements; its own record has a doubt", "r²SCAN+rVV10": -0.89, "rev-vdW-DF2": -0.52, "RPBE-D3": -0.33, "HSE06-D3": -1.37, "ωB97M-V": -1.04}, {"member": "Ti(OMe)4", "note": "0.8 per nm²; O bonded to the surface's Hf at 2.12 Å, with 3 Hf–O and 4 Hf–F bonds of the slab opened; counted from a metastable form of the clean slab; counted from the monomer, though its vapour can be largely dimers; its class is unchecked against measurements", "r²SCAN+rVV10": -2.44, "rev-vdW-DF2": -2.1, "RPBE-D3": -2.12, "HSE06-D3": -2.41, "ωB97M-V": -2.46}, {"member": "Ti(OiPr)4", "note": "0.6 per nm²; O bonded to the surface's Hf at 2.16 Å, with 1 Hf–O and 3 Hf–F bonds of the slab opened; counted from a metastable form of the clean slab; its class is unchecked against measurements", "r²SCAN+rVV10": -2.69, "rev-vdW-DF2": -2.03, "RPBE-D3": -1.73, "HSE06-D3": -2.65, "ωB97M-V": -2.9}], "agreement": {"margin": 0.05, "all methods": {"on_each_member's_sign": {"agree": 5, "disagree": 0}, "on_each_pair's_order": {"agree": 6, "disagree": 3, "too_close_to_tell": 1}}, "rev-vdW-DF2 against r²SCAN+rVV10": {"on_each_member's_sign": {"agree": 5, "disagree": 0}, "on_each_pair's_order": {"agree": 8, "disagree": 1, "too_close_to_tell": 1}, "mean_difference": 0.426, "mean_absolute_difference_as_percent_of_the_mean_size": 26.3, "mean_absolute_difference_in_changes_between_members_as_percent_of_their_mean_size": 13.2}, "RPBE-D3 against r²SCAN+rVV10": {"on_each_member's_sign": {"agree": 5, "disagree": 0}, "on_each_pair's_order": {"agree": 7, "disagree": 1, "too_close_to_tell": 2}, "mean_difference": 0.63, "mean_absolute_difference_as_percent_of_the_mean_size": 38.9, "mean_absolute_difference_in_changes_between_members_as_percent_of_their_mean_size": 27.7}, "HSE06-D3 against r²SCAN+rVV10": {"on_each_member's_sign": {"agree": 5, "disagree": 0}, "on_each_pair's_order": {"agree": 7, "disagree": 2, "too_close_to_tell": 1}, "mean_difference": -0.116, "mean_absolute_difference_as_percent_of_the_mean_size": 9.4, "mean_absolute_difference_in_changes_between_members_as_percent_of_their_mean_size": 25.1}, "ωB97M-V against r²SCAN+rVV10": {"on_each_member's_sign": {"agree": 5, "disagree": 0}, "on_each_pair's_order": {"agree": 8, "disagree": 0, "too_close_to_tell": 2}, "mean_difference": -0.08, "mean_absolute_difference_as_percent_of_the_mean_size": 5.9, "mean_absolute_difference_in_changes_between_members_as_percent_of_their_mean_size": 12.6}}}]}